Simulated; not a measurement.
{"formula": "YRhCu4", "space_group": "Cmmm", "property": "Bader charges", "method": {"name": "r²SCAN, with Bader's analysis of the density", "program": "our DFT code", "known_error": "In our tests on over 100 crystals, our DFT code's and VASP's mean charges of an element differed by 0.01 e in the median, and by about 0.3 e at most, in perchlorates, where our DFT code's match a calculation with all the electrons."}, "notes": ["Sites are numbered by element in the order of the structure's list, and are given only where an element's atoms differ by 0.05 e or more.", "A Bader charge is not an oxidation state: in a salt it's usually smaller, and in an alloy it also counts how the atoms share the space.", "Our own script averages the atoms' charges, and gives any maximum of the density on a bond between two like atoms of a non-metal or metalloid to those atoms.", "Electrons between the atoms, as in an electride, count as an atom's unless the density has a maximum there."], "caution": "The crystal's structure or ground state is in some doubt; see the notes after the results.", "structure": {"cell": {"a": 4.844, "b": 9.186, "c": 3.994}, "sites": [["Y", "2a", 0, 0, 0], ["Rh", "2c", 0.5, 0, 0.5], ["Cu", "4f", 0.25, 0.25, 0.5], ["Cu", "4i", 0, 0.3246, 0]], "relaxed_in": "r²SCAN", "starting_structure": "a guess, made by putting other elements into another crystal's structure, and relaxing or resizing it with learned potentials"}, "values": {"mean_charges_e": {"Y": 1.78, "Rh": -0.87, "Cu": -0.23}, "charges_of_unlike_sites_e": {"Cu1": -0.19, "Cu2": -0.26}, "mean_basin_volumes_Å3": {"Y": 15.1, "Rh": 20.2, "Cu": 13.4}}, "ground_state": {"method": "r²SCAN", "program": "our DFT code", "energy_above_hull_meV_per_atom": 0, "magnetic_order": "none"}, "notes_on_the_results": {"notes": ["The remaining notes are on the crystal's structure and ground state.", "Learned potentials relaxed some other structures of this formula and put them higher, and DFT didn't calculate them, so one may still be lower."]}, "run_times": {"this_property": ["Our DFT code, r²SCAN single point with Bader charges (6 atoms, 960 k-points): 36 s on 4 vCPUs (AMD EPYC)."]}}